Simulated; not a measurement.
{"property": "nucleation of a metal on a surface: a small cluster, flat against heaped", "metal": "W", "atoms": 2, "substrate": "bare RuAl(110)", "series": ["W clusters on bare RuAl(110), by the number of atoms", "Clusters of 2 atoms on bare RuAl(110), by the metal", "Clusters of 2 W atoms, by the substrate"], "slab": "The slab was cut from the bulk crystal, with 4 atomic layers. The lowest 2 are held at the bulk's places. Its cell has 64 atoms. In r²SCAN+rVV10 this slab is slightly lower with weak magnetic moments, which may be an artefact of the functional.", "method": "Plane-wave PAW DFT, with a dipole correction, a 3×3 k-mesh and 0.15 eV of Gaussian smearing, from which the energies are extrapolated to none. PBEsol (cutoff 420 eV) chose the structures. r²SCAN+rVV10 (450 eV) and RPBE (420 eV) relaxed those again wherever they give a value, with no wider search. All are on r²SCAN+rVV10's lattice. In the DFT code each final energy had a search for lower electronic states with collinear spins, which doesn't try every magnetic order. There is no spin–orbit, zero-point or thermal term, and no vibrations were calculated. The free atom is in each method's lowest state, which needn't be the real atom's.", "search": "The learned potentials PET-MAD-S v1.6.0 and PET-OMat-S v1.0.0 (with D3) and a third one relaxed 350 random, grown and altered starts, and any that split or came within 4.3 Å of its periodic image was dropped. PBEsol at 420 eV on a 2×2 k-mesh shifted off Γ began to relax 8 of their low structures, and went on with 1, of which 1 had the full settings. A potential also chose some of the relaxations' steps, but every structure here ends on DFT's own forces (at most 0.06 eV/Å, or 0.08 in the other relaxed methods).", "definitions": "A cluster is heaped if an atom sits on top of others, or stands over 1.2 Å above one and clearly further from the slab, so an upright one counts. Any other is called flat, and can be tilted, puckered or even three-dimensional. Either may be a saddle. One under which a bond of the slab has parted counts apart, as reacted. Reactions, alloying and defects weren't searched for. But for their difference, the energies are of the lower of flat and heaped, and a positive binding is a gain.", "known_errors": "This method missed our own marks against measurements. In r²SCAN+rVV10, dimers' binding on metals had a median error of 47% (0.09 eV; always guessing the measured median gives 34%), too strong in 6 of 14, with the right sign in 10 of 11 changes over 0.1 eV. Lone atoms' binding, nearly all on metals, had a median error of 26% (0.53 eV; always guessing the measured median gives 15%), too strong in 21 of 26, with the right sign in 48 of 62 changes over 0.1 eV. Whether the flat cluster of six is the lower gave the observed wetting in 50 of 59 pairs, and wrongly said 'wets' in 9 and 'does not wet' in 0, while guessing that metals alone are wetted gets 50. No nitride, silica or passivated face was among these. A search of twice the effort from another seed, on 25 random pairs of this sort, ended over 0.1 eV lower for 8 of 129 structures and as much higher for 1 (by at most 1.2 eV, or 11% of that one's binding against free atoms). It found 6 forms that the first hadn't, and missed 3. With a denser mesh (and a metal one layer thicker) or a wider sheet, the binding per atom of 12 clusters of four against free atoms moved by at most 0.09 eV (2%). Heaped less flat moved by at most 0.11 eV (10% of its mean size), but for one case whose new search missed the lowest heap, by 2.0 eV.", "doubts": ["Some of these results are doubtful; see the notes after them."], "energies_eV": {"binding per atom, against lone adatoms": {"PBEsol": 0.11, "r²SCAN+rVV10": 0.16, "RPBE": 0.2}, "binding of the last atom, against a lone adatom": {"PBEsol": 0.22, "r²SCAN+rVV10": 0.32, "RPBE": 0.4}, "energy per atom over the bulk metal": {"PBEsol": 1.84, "r²SCAN+rVV10": 1.94, "RPBE": 1.75}, "binding per atom, against free atoms": {"PBEsol": 7.3, "r²SCAN+rVV10": 6.41, "RPBE": 5.9}}, "agreement_on_the_sign": {"binding per atom, against lone adatoms": "all 3 methods agree"}, "forms_not_found": {"heaped": "The potentials' search gave no heaped structure, so DFT tried none."}, "structures_in_PBEsol": {"surface_cell_ang": [[11.91, 0.0], [-5.95, 8.42]], "flat": {"shape": "a line", "raised_atoms": 0, "distances_between_neighbours_ang": [2.76], "each_atom's_nearest_in_the_slab_ang": ["Ru 2.35, Ru 2.35, Al 2.49", "Ru 2.35, Ru 2.35, Al 2.49"], "heights_over_the_clean_slab's_highest_atom_but_H_ang": [1.74, 1.74], "largest_move_of_a_slab_atom_but_H_ang": 0.33, "bader_charge_e": 0.0, "atoms'_Hirshfeld_moments_muB": [0.0, 0.0], "moment_of_the_cell_muB": 0.0, "work_function_eV": 4.16, "binding_within_the_cluster_lifted_off_and_frozen_eV": 2.85, "binding_of_that_frozen_cluster_to_the_slab_eV": 11.76, "distance_to_its_periodic_image_ang": 8.2, "atoms_from_its_middle_ang": ["W 0.00 -1.38 0.00", "W 0.00 1.38 0.00"], "nearest_slab_atoms_ang": ["Ru 1.49 -2.10 -1.67", "Ru -1.49 -2.10 -1.67", "Ru 1.49 2.11 -1.67", "Ru -1.49 2.11 -1.67", "Al 0.00 0.00 -2.07", "Al 0.00 -4.26 -1.68", "Al 0.00 4.26 -1.68"]}}, "lone_adatom": {"binding_against_the_free_atom_eV": {"PBEsol": 7.19, "r²SCAN+rVV10": 6.25, "RPBE": 5.7}, "in_PBEsol": {"each_atom's_nearest_in_the_slab_ang": ["Ru 2.26, Ru 2.26"], "heights_over_the_clean_slab's_highest_atom_but_H_ang": [1.64], "largest_move_of_a_slab_atom_but_H_ang": 0.13, "bader_charge_e": -0.17, "atoms'_Hirshfeld_moments_muB": [0.0], "moment_of_the_cell_muB": 0.0, "work_function_eV": 4.24}}, "free_atom's_unpaired_electrons": {"PBEsol": 6.0, "r²SCAN+rVV10": 6.0, "RPBE": 6.0}, "bulk_metal_cohesive_energy_eV": {"PBEsol": 9.14, "r²SCAN+rVV10": 8.35, "RPBE": 7.65}, "clean_slab_in_PBEsol": {"work_function_eV": 4.78}, "notes_on_the_results": {"doubts": ["The program questioned the state or energy of the lone adatom in r²SCAN+rVV10 (unconfirmed_state) and the clean slab in r²SCAN+rVV10 (lower_energy_magnetic_state).", "The clean slab is magnetic in r²SCAN+rVV10, which may be an artefact, and the energies there include whatever of that magnetism the metal quenches."]}, "run_times": ["relaxations with a learned potential, and not DFT, 5 runs (65 to 66 atoms): 1 to 9 s each on one shared H100.", "search for a cluster's structures on the learned potential PET-MAD-S v1.6.0, 2 runs (65 to 66 atoms): 165 to 318 s each on 8 vCPUs (AMD EPYC).", "search for a cluster's structures on the learned potential PET-OMat-S v1.0.0, 2 runs (65 to 66 atoms): 88 to 127 s each on 8 vCPUs (AMD EPYC, Intel Xeon).", "PBEsol points of a first look at a cluster, in the DFT code, 6 runs (65 to 66 atoms): 84 to 313 s each on 8 vCPUs (AMD EPYC, AMD EPYC 9755, Intel Xeon).", "PBEsol points of a first look at a cluster (first steps chosen on PET-MAD-S v1.6.0, corrected to them), in the DFT code (66 atoms): 171 s on 8 vCPUs (AMD EPYC 9755).", "PBEsol points of a first look at a cluster (first steps chosen on PET-OMat-S v1.0.0, corrected to them), in the DFT code, 4 runs (65 to 66 atoms): 80 to 272 s each on 8 vCPUs (AMD EPYC, AMD EPYC 9755, Intel Xeon).", "PBEsol points that relax a cluster, with the search for lower states (first steps chosen on PET-OMat-S v1.0.0, corrected to them), in the DFT code, 2 runs (65 to 66 atoms): 222 to 271 s each on 16 vCPUs (AMD EPYC, Intel Xeon).", "r²SCAN+rVV10 points that relax a cluster, with the search for lower states (first steps chosen on PET-OMat-S v1.0.0, corrected to them), in the DFT code, 2 runs (65 to 66 atoms): 812 to 2,674 s each on 16 vCPUs (AMD EPYC, Intel Xeon).", "RPBE points that relax a cluster, with the search for lower states (first steps chosen on PET-OMat-S v1.0.0, corrected to them), in the DFT code, 2 runs (65 to 66 atoms): 205 to 666 s each on 16 vCPUs (Intel Xeon).", "PBEsol single points of a cluster lifted off its slab, with the search for lower states, in the DFT code (2 atoms): 37 s on 8 vCPUs (Intel Xeon).", "r²SCAN+rVV10 relaxation of a clean slab (64 atoms): 774 s on 16 vCPUs (AMD EPYC).", "PBEsol relaxation of a clean slab, 2 runs (64 atoms): 38 to 125 s each on 16 vCPUs (AMD EPYC).", "test of whether clusters break a slab's bonds, on the learned potential PET-MAD-S v1.6.0 (68 atoms): 71 s on 4 vCPUs (Intel Xeon).", "test of whether clusters break a slab's bonds, on the learned potential PET-OMat-S v1.0.0 (68 atoms): 49 s on 4 vCPUs (Intel Xeon).", "drawing of a cluster's random starts, 14 runs (65 to 70 atoms): 2 to 6 s each on 4 vCPUs (AMD EPYC, Intel Xeon).", "RPBE relaxation of a clean slab, 2 runs (64 atoms): 53 to 185 s each on 16 vCPUs (AMD EPYC, Intel Xeon).", "PBEsol single point of a clean slab, with the search for lower states, in the DFT code (64 atoms): 132 s on 16 vCPUs (AMD EPYC).", "PBEsol states of a free atom in the DFT code (1 atoms): 13 s on 8 vCPUs (AMD EPYC).", "PBEsol relaxation of a bulk metal in the DFT code (1 atoms): 8 s on 8 vCPUs (AMD EPYC).", "r²SCAN+rVV10 single point of a clean slab, with the search for lower states, in the DFT code (64 atoms): 672 s on 16 vCPUs (Intel Xeon).", "r²SCAN+rVV10 states of a free atom in the DFT code (1 atoms): 31 s on 8 vCPUs (AMD EPYC).", "r²SCAN+rVV10 relaxation of a bulk metal in the DFT code (1 atoms): 9 s on 8 vCPUs (AMD EPYC).", "RPBE single point of a clean slab, with the search for lower states, in the DFT code (64 atoms): 166 s on 16 vCPUs (Intel Xeon).", "RPBE states of a free atom in the DFT code (1 atoms): 13 s on 8 vCPUs (AMD EPYC).", "RPBE relaxation of a bulk metal in the DFT code (1 atoms): 7 s on 8 vCPUs (AMD EPYC)."]}